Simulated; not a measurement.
{"material": "Cmc2₁ Ag₂GeS₃(100) on F-43m AlP(110)", "family": "junctions of semiconductors and insulators", "design": {"substrate": "AlP", "film": "Ag2GeS3", "fit": 1}, "method": "One abrupt interface between two stoichiometric slabs in vacuum, at 0 K, with the film strained to the substrate. Indices are on the axes of each space group's standard setting. Each crystal was relaxed beforehand in r²SCAN+rVV10 in VASP. The learned potential PET-MAD ranked its faces and endings, and with D3 chose the arrangement, and but for magnetic metals and some other magnets set the film's thinning and inner displacements and each slab's far face, which DFT holds as they are. r²SCAN+rVV10 in our DFT code (PAW, 480 eV, dipole correction) relaxed up to 6 Å on each side of the interface, and the same atoms of each slab alone, for up to three pairs of endings. The values are those of the pair with the highest work of separation less the cost of its two cuts, which is the potential's less what the bare slabs gain in DFT. Band edges are those of the unstrained bulk crystals in HSE06, plus any spin–orbit shift from r²SCAN in VASP, lined up by the atoms' potentials in each slab's middle, and followed to the interface along any field there.", "check_against_measurements": {"summary": "The valence offsets were compared with published measurements on 103 pairs, whatever face was measured, and the conduction offsets on 40, many of them derived from measured gaps. They were 0.91 and 0.93 eV off (root mean square). Half of the valence offsets were within 0.38 eV, but 19 missed by over 1 eV, and the worst by 3.9 eV. Sorted afterwards, those with a face that is said to be made neutral by a partly filled plane, or with a warning of a field, did no better than predicting no change, and those with a gap of over 6 eV were about 1.2 eV off. The work and the dipole are unchecked. About a fifth of the library was added after this comparison: most of its magnets, ordered alloys and semimetals, every crystal of over 24 atoms, and those with Pr, Nd or a noble gas.", "properties": {"valence offset": {"bar": "missed, with a mean error in a change of 0.92 eV, against a bar of 0.35 and 1.76 for predicting no change", "least_change_taken_as_resolved": "0.95 eV"}, "conduction offset": {"bar": "missed, with a mean error in a change of 0.70 eV, against a bar of 0.35 and 1.42 for predicting no change", "least_change_taken_as_resolved": "0.95 eV"}}}, "known_limit": "Our DFT code often warns that a k-mesh, which is shifted off Γ, lacks the crystal's symmetry. For 107 bulk crystals with that warning, the HSE06 gaps were within 0.1 eV of VASP's. Its effect on the slabs is untested.", "warnings": ["Nothing tests how far the two crystals would react in time, or whether this interface could be grown. Other faces, endings or oxygen contents can give very different values."], "caution": "Some of these results are doubtful; see the notes after them.", "substrate": {"formula": "AlP", "space_group": "F-43m", "lattice_lengths_A": [5.464, 5.464, 5.464], "face": "(110)", "cells_in_the_ending": 1, "outer_planes_before_relaxing": "AlP, AlP at 1.9 Å", "on_the_relaxed_bare_face": "each element's outermost atom lies at a depth of 0.0 Å for P and 0.6 Å for Al", "hse06_gap_eV": 2.27, "r2scan_rvv10_gap_without_spin_orbit_coupling_eV": 1.86, "spin_orbit_coupling_included": false, "bare_ionisation_energy_eV": 6.29, "bare_electron_affinity_eV": 4.02}, "film": {"formula": "Ag2GeS3", "space_group": "Cmc2_1", "lattice_lengths_A": [11.71, 6.995, 6.43], "face": "(100)", "cells_in_the_ending": 1, "outer_planes_before_relaxing": "Ag₂S₂, Ge₂S₂ at 1.8 Å", "on_the_relaxed_bare_face": "each element's outermost atom lies at a depth of 0.0 Å for S, 0.5 Å for Ag and 2.0 Å for Ge", "note": "The lattice lengths are the unstrained crystal's, and the bare levels the strained film's.", "hse06_gap_eV": 1.62, "r2scan_rvv10_gap_without_spin_orbit_coupling_eV": 0.92, "spin_orbit_coupling_included": true, "bare_ionisation_energy_eV": 6.02, "bare_electron_affinity_eV": 4.4}, "fit": "3 cells of Ag₂GeS₃(100) on 6 of AlP(110), with [010] along [1-1-2], in 126.6 Å² and 264 atoms; the film is strained by −1.9% and −4.3% in the plane and +4.5% along its normal", "values": {"valence_offset_eV": 0.13, "conduction_offset_eV": -0.52, "work_of_separation_J_per_m2": 0.71, "shortest_distance_across_A": 2.11, "interface_dipole_eV": -0.14, "alignment": "between types I and II, as the two valence edges are nearly level"}, "standard_errors": {}, "definitions": {"valence_offset_eV": "The film's valence edge less the substrate's.", "conduction_offset_eV": "The film's conduction edge less the substrate's.", "work_of_separation_J_per_m2": "The energy to part the interface into two relaxed slabs, with the film still strained.", "shortest_distance_across_A": "The shortest distance between an atom of the substrate and one of the film.", "interface_dipole_eV": "How far joining raises the film's levels against the substrate's, from where a common vacuum level puts them."}, "search": ["the learned potential PET-MAD, with D3's dispersion, relaxed 32 placings, and has a work of separation of 0.69 J/m² for this one", "AlP ends, before relaxing and in one cell of its face, in AlP, AlP at 1.9 Å", "Ag₂GeS₃ ends, before relaxing and in one cell of its face, in Ag₂S₂, Ge₂S₂ at 1.8 Å"], "other_endings": [], "bonding": "shortest distance across 2.11 Å (S–P, the film's atom first); contacts within 1.17 times their covalent radii and 0.7 Å of both atoms' shortest: S–P 0.8 per nm² at 2.11 Å, S–Al 3.9 per nm² at 2.34–2.42 Å, Ag–P 4.7 per nm² at 2.37–2.85 Å, Ag–Al 0.8 per nm² at 2.60 Å", "structure": {"cell_A": [[3.863, 5.464, 0.0], [-15.453, 10.927, 0.0], [0.0, 0.0, 56.0]], "symbols": "Al P Al P Al P Al P Al P Al P Al P Al P Al P Al P Al P Al P Al P Al P Al P Al P Al P Al P Al P Al P Al P Al P Al P Al P Al P Al P Al P Al P Al P Al P Al P Al P Al P Al P Al P Al P Al P Al P Al P Al P Al P Al P Al P Al P Al P Al P Al P Al P Al P Al P Al P Al P Al P Al P Al P Al P Al P Al P Al P Al P S S Ag Ag Ge Ge S S Ag Ag S S S S Ag Ag Ge Ge S S Ag Ag S S S S Ag Ag Ge Ge S S Ag Ag S S S S Ag Ag Ge Ge S S Ag Ag S S S S Ag Ag Ge Ge S S Ag Ag S S S S Ag Ag Ge Ge S S Ag Ag S S S S Ag Ag Ge Ge S S Ag Ag S S S S Ag Ag Ge Ge S S Ag Ag S S S S Ag Ag Ge Ge S S Ag Ag S S S S Ag Ag Ge Ge S S Ag Ag S S S S Ag Ag Ge Ge S S Ag Ag S S S S Ag Ag Ge Ge S S Ag Ag S S", "substrate_atoms": 120, "positions_from_the_learned_potential_A": [[-9.66, 13.25, 7.72], [-11.6, 12.15, 7.11], [-11.59, 10.93, 9.13], [-9.66, 15.03, 9.23], [-9.66, 13.64, 11.16], [-11.59, 12.27, 11.12], [-11.59, 10.93, 13.07], [-9.66, 15.02, 13.07], [-9.66, 13.66, 15.0], [-11.59, 12.29, 15.0], [-11.59, 10.93, 16.93], [-13.52, 9.56, 16.93], [-9.66, 13.66, 18.87], [-11.59, 12.29, 18.87], [-11.61, 10.89, 20.76], [-9.67, 14.99, 20.81], [-9.67, 13.5, 22.66], [-11.66, 12.27, 22.71], [-11.63, 10.62, 24.33], [-9.81, 14.96, 24.51], [-5.8, 7.79, 7.72], [-7.73, 6.69, 7.11], [-7.73, 5.47, 9.13], [-5.8, 9.56, 9.23], [-5.79, 8.18, 11.16], [-7.73, 6.81, 11.12], [-3.86, 10.93, 13.07], [-5.8, 9.56, 13.07], [-5.8, 8.2, 15.0], [-7.73, 6.83, 15.0], [-3.86, 10.93, 16.93], [-5.8, 9.56, 16.93], [-5.8, 8.2, 18.87], [-7.73, 6.83, 18.87], [-3.89, 10.91, 20.8], [-5.82, 9.55, 20.76], [-5.83, 8.11, 22.63], [-7.77, 6.78, 22.76], [-3.85, 10.7, 24.58], [-5.8, 9.4, 24.52], [-9.66, 7.79, 7.72], [-7.73, 12.15, 7.11], [-7.73, 10.93, 9.13], [-9.66, 9.56, 9.23], [-9.66, 8.18, 11.16], [-7.73, 12.27, 11.12], [-7.73, 10.93, 13.07], [-9.66, 9.56, 13.07], [-9.66, 8.2, 15.0], [-7.73, 12.29, 15.0], [-7.73, 10.93, 16.93], [-9.66, 9.56, 16.93], [-9.66, 8.2, 18.87], [-7.73, 12.29, 18.87], [-7.76, 10.89, 20.83], [-9.7, 9.51, 20.81], [-9.75, 8.07, 22.71], [-7.79, 12.13, 22.88], [-7.77, 10.55, 24.8], [-9.78, 9.32, 24.71], [-1.94, 7.79, 7.72], [-3.87, 6.69, 7.11], [-3.86, 5.47, 9.13], [-1.93, 9.56, 9.23], [-1.93, 8.18, 11.16], [-3.86, 6.81, 11.12], [-3.86, 5.46, 13.07], [-5.8, 4.1, 13.07], [-1.93, 8.2, 15.0], [-3.86, 6.83, 15.0], [-3.86, 5.46, 16.93], [-5.8, 4.1, 16.93], [-1.93, 8.2, 18.87], [-3.86, 6.83, 18.87], [-3.85, 5.47, 20.8], [-5.8, 4.11, 20.76], [-1.91, 8.23, 22.69], [-3.84, 6.84, 22.73], [-3.84, 5.38, 24.61], [-5.73, 4.06, 24.61], [-13.53, 13.25, 7.72], [-0.0, 1.22, 7.11], [-0.0, 0.0, 9.13], [1.93, 4.1, 9.23], [-13.52, 13.64, 11.16], [0.0, 1.34, 11.12], [0.0, 0.0, 13.07], [1.93, 4.1, 13.07], [1.93, 2.73, 15.0], [0.0, 1.37, 15.0], [0.0, 0.0, 16.93], [1.93, 4.1, 16.93], [1.93, 2.73, 18.87], [-0.0, 1.37, 18.87], [-15.42, 10.97, 20.82], [1.97, 4.15, 20.77], [2.0, 2.91, 22.76], [0.09, 1.53, 22.69], [0.05, 0.18, 24.59], [2.03, 4.32, 24.64], [-1.94, 2.33, 7.72], [-0.0, 6.69, 7.11], [-0.0, 5.47, 9.13], [-1.93, 4.1, 9.23], [-1.93, 2.72, 11.16], [0.0, 6.81, 11.12], [-0.0, 5.46, 13.07], [-1.93, 4.1, 13.07], [-1.93, 2.73, 15.0], [0.0, 6.83, 15.0], [-0.0, 5.46, 16.93], [-1.93, 4.1, 16.93], [-1.93, 2.73, 18.87], [0.0, 6.83, 18.87], [0.03, 5.51, 20.83], [-1.9, 4.15, 20.73], [-1.87, 2.85, 22.68], [0.07, 6.94, 22.73], [0.09, 5.56, 24.65], [-1.84, 4.24, 24.53], [-6.96, 12.7, 48.89], [-11.57, 11.65, 48.89], [-12.04, 9.31, 48.41], [-13.92, 12.1, 48.41], [-10.68, 11.95, 46.93], [-6.95, 11.76, 46.93], [-8.86, 10.53, 46.85], [-10.15, 14.16, 46.85], [-14.01, 12.51, 44.9], [-12.45, 9.25, 44.9], [-11.68, 11.59, 45.02], [-6.94, 12.84, 45.03], [-8.69, 10.11, 42.7], [-9.72, 14.15, 42.7], [-10.53, 11.8, 42.76], [-11.93, 15.34, 42.76], [-12.62, 9.14, 40.8], [-8.8, 9.05, 40.8], [-10.7, 7.83, 40.8], [-12.08, 11.34, 40.8], [-11.92, 15.34, 38.84], [-10.53, 11.79, 38.84], [-9.71, 14.14, 38.9], [-8.68, 10.11, 38.9], [-6.76, 12.84, 36.58], [-11.65, 11.42, 36.58], [-12.46, 9.07, 36.64], [-13.86, 12.6, 36.64], [-10.69, 11.87, 34.69], [-6.87, 11.79, 34.68], [-8.77, 10.56, 34.68], [-10.14, 14.07, 34.69], [-13.85, 12.61, 32.73], [-12.47, 9.06, 32.73], [-11.64, 11.41, 32.79], [-6.75, 12.85, 32.79], [-8.42, 10.56, 30.66], [-10.04, 14.21, 30.68], [-10.7, 11.76, 30.33], [-12.52, 14.7, 31.04], [-8.85, 13.89, 28.81], [-8.21, 9.52, 28.76], [-10.1, 8.44, 28.53], [-12.25, 10.84, 28.48], [-12.5, 14.58, 26.8], [-10.56, 11.28, 26.59], [-10.09, 13.83, 26.28], [-7.98, 11.11, 27.11], [3.35, 5.42, 48.89], [-1.26, 4.36, 48.89], [-1.73, 2.02, 48.41], [-3.62, 4.82, 48.41], [-0.38, 4.67, 46.93], [-12.1, 15.41, 46.93], [1.44, 3.24, 46.85], [0.15, 6.88, 46.85], [-3.7, 5.23, 44.9], [-2.15, 1.97, 44.9], [-1.38, 4.3, 45.02], [3.36, 5.55, 45.03], [1.61, 2.83, 42.7], [0.59, 6.87, 42.7], [-0.23, 4.51, 42.76], [-1.62, 8.05, 42.76], [-2.32, 1.85, 40.8], [-13.95, 12.7, 40.8], [-0.4, 0.54, 40.8], [-1.77, 4.05, 40.8], [-1.61, 8.05, 38.84], [-0.23, 4.5, 38.84], [0.59, 6.86, 38.9], [1.62, 2.83, 38.9], [3.54, 5.56, 36.58], [-1.34, 4.14, 36.58], [-2.16, 1.78, 36.64], [-3.56, 5.32, 36.64], [-0.38, 4.58, 34.69], [-12.02, 15.43, 34.68], [1.53, 3.27, 34.68], [0.16, 6.78, 34.69], [-3.55, 5.32, 32.73], [-2.16, 1.77, 32.73], [-1.34, 4.13, 32.79], [3.55, 5.56, 32.79], [1.12, 2.25, 30.17], [0.39, 6.65, 30.56], [-0.24, 4.29, 30.47], [-1.73, 8.03, 30.58], [1.33, 6.83, 28.6], [-14.29, 11.8, 28.46], [3.03, 5.22, 28.77], [-1.94, 3.64, 28.64], [-1.74, 8.13, 26.56], [-1.0, 3.04, 26.4], [-0.04, 6.31, 26.93], [0.94, 1.55, 26.33], [-1.81, 9.06, 48.89], [-6.42, 8.01, 48.89], [-6.89, 5.67, 48.41], [-8.77, 8.46, 48.41], [-5.53, 8.31, 46.93], [-1.8, 8.12, 46.93], [-3.71, 6.89, 46.85], [-5.0, 10.52, 46.85], [-8.85, 8.87, 44.9], [-7.3, 5.61, 44.9], [-6.53, 7.95, 45.02], [-1.79, 9.19, 45.03], [-3.54, 6.47, 42.7], [-4.56, 10.51, 42.7], [-5.38, 8.16, 42.76], [-6.78, 11.69, 42.76], [-7.47, 5.49, 40.8], [-3.65, 5.41, 40.8], [-5.55, 4.18, 40.8], [-6.92, 7.69, 40.8], [-6.76, 11.7, 38.84], [-5.38, 8.15, 38.84], [-4.56, 10.5, 38.9], [-3.53, 6.47, 38.9], [-1.61, 9.2, 36.58], [-6.5, 7.78, 36.58], [-7.31, 5.42, 36.64], [-8.71, 8.96, 36.64], [-5.54, 8.23, 34.69], [-1.72, 8.14, 34.68], [-3.62, 6.92, 34.68], [-4.99, 10.42, 34.69], [-8.7, 8.96, 32.73], [-7.32, 5.42, 32.73], [-6.49, 7.77, 32.79], [-1.6, 9.2, 32.79], [-3.54, 6.32, 30.38], [-4.53, 10.88, 30.42], [-4.81, 8.47, 31.0], [-6.66, 12.26, 30.26], [-7.19, 5.91, 28.68], [-3.65, 5.2, 28.51], [-5.65, 4.17, 28.64], [-6.4, 8.05, 28.89], [-9.95, 7.45, 26.24], [-5.57, 8.22, 26.56], [-4.43, 11.09, 26.8], [-3.71, 6.49, 26.68]], "relaxed_positions_A": [[-9.66, 13.25, 7.72], [-11.6, 12.15, 7.11], [-11.59, 10.93, 9.13], [-9.66, 15.03, 9.23], [-9.66, 13.64, 11.16], [-11.59, 12.27, 11.12], [-11.59, 10.93, 13.07], [-9.66, 15.02, 13.07], [-9.66, 13.66, 15.0], [-11.59, 12.29, 15.0], [-11.59, 10.93, 16.93], [-13.52, 9.56, 16.93], [-9.66, 13.66, 18.87], [-11.59, 12.29, 18.87], [-11.61, 10.9, 20.77], [-9.67, 15.0, 20.82], [-9.66, 13.53, 22.67], [-11.66, 12.29, 22.71], [-11.64, 10.65, 24.35], [-9.82, 15.0, 24.53], [-5.8, 7.79, 7.72], [-7.73, 6.69, 7.11], [-7.73, 5.47, 9.13], [-5.8, 9.56, 9.23], [-5.79, 8.18, 11.16], [-7.73, 6.81, 11.12], [-3.86, 10.93, 13.07], [-5.8, 9.56, 13.07], [-5.8, 8.2, 15.0], [-7.73, 6.83, 15.0], [-3.86, 10.93, 16.93], [-5.8, 9.56, 16.93], [-5.8, 8.2, 18.87], [-7.73, 6.83, 18.87], [-3.88, 10.91, 20.81], [-5.82, 9.55, 20.77], [-5.83, 8.12, 22.64], [-7.78, 6.77, 22.79], [-3.87, 10.7, 24.63], [-5.83, 9.39, 24.55], [-9.66, 7.79, 7.72], [-7.73, 12.15, 7.11], [-7.73, 10.93, 9.13], [-9.66, 9.56, 9.23], [-9.66, 8.18, 11.16], [-7.73, 12.27, 11.12], [-7.73, 10.93, 13.07], [-9.66, 9.56, 13.07], [-9.66, 8.2, 15.0], [-7.73, 12.29, 15.0], [-7.73, 10.93, 16.93], [-9.66, 9.56, 16.93], [-9.66, 8.2, 18.87], [-7.73, 12.29, 18.87], [-7.76, 10.89, 20.84], [-9.7, 9.51, 20.82], [-9.75, 8.07, 22.72], [-7.79, 12.13, 22.9], [-7.79, 10.56, 24.82], [-9.79, 9.34, 24.72], [-1.94, 7.79, 7.72], [-3.87, 6.69, 7.11], [-3.86, 5.47, 9.13], [-1.93, 9.56, 9.23], [-1.93, 8.18, 11.16], [-3.86, 6.81, 11.12], [-3.86, 5.46, 13.07], [-5.8, 4.1, 13.07], [-1.93, 8.2, 15.0], [-3.86, 6.83, 15.0], [-3.86, 5.46, 16.93], [-5.8, 4.1, 16.93], [-1.93, 8.2, 18.87], [-3.86, 6.83, 18.87], [-3.85, 5.48, 20.81], [-5.79, 4.12, 20.77], [-1.91, 8.24, 22.71], [-3.83, 6.86, 22.75], [-3.82, 5.41, 24.63], [-5.73, 4.1, 24.62], [-13.53, 13.25, 7.72], [-0.0, 1.22, 7.11], [-0.0, 0.0, 9.13], [1.93, 4.1, 9.23], [-13.52, 13.64, 11.16], [0.0, 1.34, 11.12], [0.0, 0.0, 13.07], [1.93, 4.1, 13.07], [1.93, 2.73, 15.0], [0.0, 1.37, 15.0], [0.0, 0.0, 16.93], [1.93, 4.1, 16.93], [1.93, 2.73, 18.87], [0.0, 1.37, 18.87], [-15.42, 10.98, 20.82], [1.97, 4.16, 20.78], [1.99, 2.92, 22.77], [0.09, 1.54, 22.69], [0.03, 0.21, 24.6], [2.04, 4.32, 24.66], [-1.94, 2.33, 7.72], [-0.0, 6.69, 7.11], [-0.0, 5.47, 9.13], [-1.93, 4.1, 9.23], [-1.93, 2.72, 11.16], [0.0, 6.81, 11.12], [0.0, 5.46, 13.07], [-1.93, 4.1, 13.07], [-1.93, 2.73, 15.0], [0.0, 6.83, 15.0], [0.0, 5.46, 16.93], [-1.93, 4.1, 16.93], [-1.93, 2.73, 18.87], [0.0, 6.83, 18.87], [0.03, 5.52, 20.84], [-1.9, 4.15, 20.74], [-1.88, 2.86, 22.69], [0.07, 6.94, 22.76], [0.11, 5.57, 24.68], [-1.83, 4.25, 24.56], [-6.97, 12.69, 48.92], [-11.58, 11.63, 48.92], [-12.05, 9.29, 48.44], [-13.93, 12.09, 48.44], [-10.69, 11.94, 46.96], [-6.97, 11.75, 46.96], [-8.87, 10.51, 46.88], [-10.16, 14.15, 46.88], [-14.02, 12.5, 44.93], [-12.46, 9.24, 44.93], [-11.7, 11.57, 45.05], [-6.95, 12.82, 45.06], [-8.71, 10.1, 42.73], [-9.73, 14.14, 42.73], [-10.55, 11.78, 42.79], [-11.94, 15.32, 42.79], [-12.63, 9.12, 40.83], [-8.81, 9.04, 40.83], [-10.72, 7.81, 40.83], [-12.09, 11.32, 40.83], [-11.93, 15.32, 38.88], [-10.55, 11.78, 38.87], [-9.72, 14.13, 38.93], [-8.7, 10.1, 38.93], [-6.77, 12.83, 36.61], [-11.66, 11.41, 36.61], [-12.48, 9.05, 36.67], [-13.87, 12.59, 36.67], [-10.7, 11.85, 34.72], [-6.88, 11.77, 34.71], [-8.79, 10.54, 34.71], [-10.16, 14.05, 34.72], [-13.86, 12.59, 32.76], [-12.48, 9.04, 32.76], [-11.65, 11.4, 32.82], [-6.77, 12.83, 32.82], [-8.45, 10.54, 30.67], [-10.01, 14.21, 30.68], [-10.72, 11.77, 30.36], [-12.48, 14.66, 31.08], [-8.84, 13.93, 28.78], [-8.28, 9.49, 28.77], [-10.15, 8.38, 28.57], [-12.23, 10.88, 28.47], [-12.54, 14.55, 26.84], [-10.56, 11.32, 26.61], [-10.08, 13.84, 26.28], [-8.01, 11.09, 27.14], [3.33, 5.4, 48.92], [-1.28, 4.35, 48.92], [-1.75, 2.01, 48.44], [-3.63, 4.81, 48.44], [-0.39, 4.66, 46.96], [-12.12, 15.39, 46.96], [1.43, 3.23, 46.88], [0.14, 6.86, 46.88], [-3.72, 5.21, 44.93], [-2.16, 1.95, 44.93], [-1.39, 4.29, 45.05], [3.35, 5.54, 45.06], [1.6, 2.81, 42.73], [0.57, 6.85, 42.73], [-0.24, 4.5, 42.79], [-1.64, 8.04, 42.79], [-2.33, 1.84, 40.83], [-13.96, 12.68, 40.83], [-0.41, 0.53, 40.83], [-1.79, 4.04, 40.83], [-1.63, 8.04, 38.88], [-0.24, 4.49, 38.87], [0.58, 6.84, 38.93], [1.6, 2.81, 38.93], [3.53, 5.55, 36.61], [-1.36, 4.12, 36.61], [-2.17, 1.77, 36.67], [-3.57, 5.3, 36.67], [-0.4, 4.57, 34.72], [-12.03, 15.41, 34.71], [1.52, 3.26, 34.71], [0.15, 6.77, 34.72], [-3.56, 5.31, 32.76], [-2.18, 1.76, 32.76], [-1.35, 4.11, 32.82], [3.54, 5.55, 32.82], [1.12, 2.26, 30.18], [0.43, 6.64, 30.59], [-0.27, 4.29, 30.49], [-1.68, 8.02, 30.57], [1.38, 6.82, 28.63], [-14.3, 11.79, 28.49], [3.05, 5.17, 28.82], [-1.95, 3.65, 28.64], [-1.64, 8.13, 26.52], [-1.19, 2.88, 26.39], [-0.03, 6.29, 26.98], [0.87, 1.58, 26.37], [-1.82, 9.05, 48.92], [-6.43, 7.99, 48.92], [-6.9, 5.65, 48.44], [-8.78, 8.45, 48.44], [-5.54, 8.3, 46.96], [-1.81, 8.11, 46.96], [-3.72, 6.87, 46.88], [-5.01, 10.51, 46.88], [-8.87, 8.86, 44.93], [-7.31, 5.59, 44.93], [-6.54, 7.93, 45.05], [-1.8, 9.18, 45.06], [-3.56, 6.46, 42.73], [-4.58, 10.5, 42.73], [-5.39, 8.14, 42.79], [-6.79, 11.68, 42.79], [-7.48, 5.48, 40.83], [-3.66, 5.4, 40.83], [-5.57, 4.17, 40.83], [-6.94, 7.68, 40.83], [-6.78, 11.68, 38.88], [-5.4, 8.13, 38.87], [-4.57, 10.49, 38.93], [-3.55, 6.46, 38.93], [-1.62, 9.19, 36.61], [-6.51, 7.77, 36.61], [-7.33, 5.41, 36.67], [-8.72, 8.95, 36.67], [-5.55, 8.21, 34.72], [-1.73, 8.13, 34.71], [-3.63, 6.9, 34.71], [-5.01, 10.41, 34.72], [-8.71, 8.95, 32.76], [-7.33, 5.4, 32.76], [-6.5, 7.76, 32.82], [-1.61, 9.19, 32.82], [-3.51, 6.32, 30.4], [-4.5, 10.8, 30.46], [-4.86, 8.4, 31.0], [-6.6, 12.17, 30.3], [-7.2, 5.88, 28.71], [-3.65, 5.2, 28.53], [-5.64, 4.17, 28.64], [-6.44, 8.03, 28.87], [-9.8, 7.49, 26.24], [-5.57, 8.11, 26.54], [-4.49, 11.01, 26.87], [-3.66, 6.5, 26.71]], "largest_force_eV_per_A": 0.022}, "notes_on_the_results": {"warnings": ["The joined cell has rearranged, moving an atom of Ag in Ag₂GeS₃ by 1.9 Å, and another search could end elsewhere."]}, "run_times": ["structure search with the learned potential PET-MAD and D3 (264 atoms): 868 s on 16 vCPUs (AMD EPYC).", "r²SCAN+rVV10 potentials and edges of a bulk crystal in our DFT code, 2 runs (2 to 12 atoms): 7 to 12 s each on 16 vCPUs (AMD EPYC).", "HSE06 band edges of a bulk crystal in our DFT code, 2 runs (2 to 12 atoms): 4 to 14 s each on 16 vCPUs (AMD EPYC).", "r²SCAN+rVV10 relaxation of a slab in our DFT code (264 atoms): 986 s on 60 vCPUs (Intel Xeon).", "r²SCAN+rVV10 single point of a slab in our DFT code (264 atoms): 227 s on 60 vCPUs (AMD EPYC).", "r²SCAN+rVV10 relaxation of a slab in our DFT code, 2 runs (120 to 144 atoms): 53 to 330 s each on 16 vCPUs (AMD EPYC).", "r²SCAN+rVV10 single point of a slab in our DFT code, 2 runs (120 to 144 atoms): 71 to 231 s each on 16 vCPUs (AMD EPYC, Intel Xeon)."]}